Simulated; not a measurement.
{"series": "NH₂ replaced by F, on AlN(10-10), with one NH₂ on each top Al and one H on each top N", "what_changes": "the coverage", "about": "These values are gathered from the members' own records, and the series may have further members that aren't given here. A pair of members is compared in the methods that have both. The methods disagree on it if two put it in opposite orders, each by more than any stated margin, and it's otherwise too close to tell if one is within that margin. Signs are counted likewise. A percentage is null where the mean size is within the margin. Agreement between methods doesn't show that they're right.", "quantities": [{"quantity": "the mean energy of NH₂(surface) + HF(g) → F(surface) + NH₃(g), in eV", "methods_and_checks": ["r²SCAN+rVV10, on the lowest structures that a search on learned potentials and DFT's relaxations found. A mean or a change counts from the starting surface. RPBE, rev-vdW-DF2 and HSE06 are single points on the r²SCAN+rVV10 structures and lattice, and of those only rev-vdW-DF2 has dispersion. The cell keeps the untreated lattice, so a modified layer can be strained. Energies have no zero-point, thermal or spin–orbit terms, and none is a barrier. These values haven't been checked against measurements."], "members": [{"member": "1.1 per nm², or 1/6 for each (1×1) cell of the unreconstructed face", "note": "The added atoms lie on the surface, and break none of its back bonds.", "r²SCAN+rVV10": -1.45, "RPBE": -1.55, "rev-vdW-DF2": -1.37, "HSE06": -1.48}, {"member": "2.2 per nm², or 1/3 for each (1×1) cell of the unreconstructed face", "note": "The added atoms lie on the surface, and break none of its back bonds.", "r²SCAN+rVV10": -1.45, "RPBE": -1.56, "rev-vdW-DF2": -1.38, "HSE06": -1.48}, {"member": "4.3 per nm², or 2/3 for each (1×1) cell of the unreconstructed face", "note": "The added atoms lie on the surface, and break none of its back bonds.", "r²SCAN+rVV10": -1.36, "RPBE": -1.46, "rev-vdW-DF2": -1.29, "HSE06": -1.38}, {"member": "6.5 per nm², or 1 for each (1×1) cell of the unreconstructed face", "note": "The added atoms lie on the surface, and break none of its back bonds.", "r²SCAN+rVV10": -1.24, "RPBE": -1.34, "rev-vdW-DF2": -1.17, "HSE06": -1.26}], "agreement": {"margin": 0.03, "all methods": {"on_each_member's_sign": {"agree": 4, "disagree": 0}, "on_each_pair's_order": {"agree": 5, "disagree": 0, "too_close_to_tell": 1}}, "RPBE against r²SCAN+rVV10": {"on_each_member's_sign": {"agree": 4, "disagree": 0}, "on_each_pair's_order": {"agree": 5, "disagree": 0, "too_close_to_tell": 1}, "mean_difference": -0.103, "mean_absolute_difference_as_percent_of_the_mean_size": 7.5, "mean_absolute_difference_in_changes_between_members_as_percent_of_their_mean_size": 4.2}, "rev-vdW-DF2 against r²SCAN+rVV10": {"on_each_member's_sign": {"agree": 4, "disagree": 0}, "on_each_pair's_order": {"agree": 5, "disagree": 0, "too_close_to_tell": 1}, "mean_difference": 0.0725, "mean_absolute_difference_as_percent_of_the_mean_size": 5.3, "mean_absolute_difference_in_changes_between_members_as_percent_of_their_mean_size": 4.2}, "HSE06 against r²SCAN+rVV10": {"on_each_member's_sign": {"agree": 4, "disagree": 0}, "on_each_pair's_order": {"agree": 5, "disagree": 0, "too_close_to_tell": 1}, "mean_difference": -0.025, "mean_absolute_difference_as_percent_of_the_mean_size": 1.8, "mean_absolute_difference_in_changes_between_members_as_percent_of_their_mean_size": 5.6}}}, {"quantity": "the rise of the vacuum level over the slab's inside, in eV", "methods_and_checks": ["r²SCAN+rVV10, on the lowest structures that a search on learned potentials and DFT's relaxations found. A mean or a change counts from the starting surface. RPBE, rev-vdW-DF2 and HSE06 are single points on the r²SCAN+rVV10 structures and lattice, and of those only rev-vdW-DF2 has dispersion. The cell keeps the untreated lattice, so a modified layer can be strained. Energies have no zero-point, thermal or spin–orbit terms, and none is a barrier. These values haven't been checked against measurements."], "members": [{"member": "1.1 per nm², or 1/6 for each (1×1) cell of the unreconstructed face", "r²SCAN+rVV10": 0.27, "RPBE": 0.26, "rev-vdW-DF2": 0.26, "HSE06": 0.28}, {"member": "2.2 per nm², or 1/3 for each (1×1) cell of the unreconstructed face", "r²SCAN+rVV10": 0.6, "RPBE": 0.58, "rev-vdW-DF2": 0.58, "HSE06": 0.62}, {"member": "4.3 per nm², or 2/3 for each (1×1) cell of the unreconstructed face", "r²SCAN+rVV10": 1.4, "RPBE": 1.36, "rev-vdW-DF2": 1.37, "HSE06": 1.45}, {"member": "6.5 per nm², or 1 for each (1×1) cell of the unreconstructed face", "r²SCAN+rVV10": 2.49, "RPBE": 2.42, "rev-vdW-DF2": 2.44, "HSE06": 2.57}], "agreement": {"margin": 0.03, "all methods": {"on_each_member's_sign": {"agree": 4, "disagree": 0}, "on_each_pair's_order": {"agree": 6, "disagree": 0}}, "RPBE against r²SCAN+rVV10": {"on_each_member's_sign": {"agree": 4, "disagree": 0}, "on_each_pair's_order": {"agree": 6, "disagree": 0}, "mean_difference": -0.035, "mean_absolute_difference_as_percent_of_the_mean_size": 2.9, "mean_absolute_difference_in_changes_between_members_as_percent_of_their_mean_size": 2.7}, "rev-vdW-DF2 against r²SCAN+rVV10": {"on_each_member's_sign": {"agree": 4, "disagree": 0}, "on_each_pair's_order": {"agree": 6, "disagree": 0}, "mean_difference": -0.0275, "mean_absolute_difference_as_percent_of_the_mean_size": 2.3, "mean_absolute_difference_in_changes_between_members_as_percent_of_their_mean_size": 1.7}, "HSE06 against r²SCAN+rVV10": {"on_each_member's_sign": {"agree": 4, "disagree": 0}, "on_each_pair's_order": {"agree": 6, "disagree": 0}, "mean_difference": 0.04, "mean_absolute_difference_as_percent_of_the_mean_size": 3.4, "mean_absolute_difference_in_changes_between_members_as_percent_of_their_mean_size": 3.2}}}, {"quantity": "the energy to take off AlF₃(g), in eV", "methods_and_checks": ["r²SCAN+rVV10. Each value is one local removal from the lowest structure that a search found, with ligands from within 5 Å. What stays behind was only relaxed, so a value is an upper bound, and can jump by several eV between members with the atom that was within reach and how well its hole heals. All the methods share those structures, so their agreement doesn't make such a jump a trend in etching. None has been checked against a measurement. RPBE, rev-vdW-DF2 and HSE06 are single points on the r²SCAN+rVV10 structures and lattice, and of those only rev-vdW-DF2 has dispersion. The cell keeps the untreated lattice, so a modified layer can be strained. Energies have no zero-point, thermal or spin–orbit terms, and none is a barrier."], "members": [{"member": "4.3 per nm², or 2/3 for each (1×1) cell of the unreconstructed face", "note": "Bonds cut: 3 Al–N and 2 Al–F. It had 1 of its 3 ligands, and took 2 from other atoms.", "r²SCAN+rVV10": 7.81, "RPBE": 6.06, "rev-vdW-DF2": 7.18, "HSE06": 7.17}, {"member": "6.5 per nm², or 1 for each (1×1) cell of the unreconstructed face", "note": "Bonds cut: 3 Al–N and 2 Al–F. It had 1 of its 3 ligands, and took 2 from other atoms.", "r²SCAN+rVV10": 7.87, "RPBE": 6.21, "rev-vdW-DF2": 7.23, "HSE06": 7.2}], "agreement": {"margin": 0.03, "all methods": {"on_each_member's_sign": {"agree": 2, "disagree": 0}, "on_each_pair's_order": {"agree": 0, "disagree": 0, "too_close_to_tell": 1}}, "RPBE against r²SCAN+rVV10": {"on_each_member's_sign": {"agree": 2, "disagree": 0}, "on_each_pair's_order": {"agree": 1, "disagree": 0}, "mean_difference": -1.71, "mean_absolute_difference_as_percent_of_the_mean_size": 21.7, "mean_absolute_difference_in_changes_between_members_as_percent_of_their_mean_size": 150.0}, "rev-vdW-DF2 against r²SCAN+rVV10": {"on_each_member's_sign": {"agree": 2, "disagree": 0}, "on_each_pair's_order": {"agree": 1, "disagree": 0}, "mean_difference": -0.635, "mean_absolute_difference_as_percent_of_the_mean_size": 8.1, "mean_absolute_difference_in_changes_between_members_as_percent_of_their_mean_size": 16.7}, "HSE06 against r²SCAN+rVV10": {"on_each_member's_sign": {"agree": 2, "disagree": 0}, "on_each_pair's_order": {"agree": 0, "disagree": 0, "too_close_to_tell": 1}, "mean_difference": -0.655, "mean_absolute_difference_as_percent_of_the_mean_size": 8.4, "mean_absolute_difference_in_changes_between_members_as_percent_of_their_mean_size": 50.0}}}]}